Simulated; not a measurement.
{"formula": "DyTlPo2", "space_group": "R-3m", "property": "band gap", "method": {"name": "HSE06, without phonons or spin–orbit coupling", "program": "our DFT code", "known_error": "We have no test on a narrow gap among heavy atoms with 4f electrons in the core, and in our tests on 56 compounds of Tl, Pb or Bi, HSE06 without spin–orbit coupling missed the measured gap by 0.5 eV on average, and was usually too wide."}, "notes": ["Spin–orbit coupling, which is left out, may narrow or close this gap.", "In our tests on 27 insulators with polonium, it took 0.7 eV off the gap in the median, and up to 1.5.", "Real 4f levels can lie within the gap, and absorb light below it.", "The gap with spin–orbit coupling isn't calculated, since our PAW files with 4f electrons in the core are only scalar-relativistic.", "Coordinates of k are in the reciprocal axes of the conventional cell.", "The remaining notes are on the crystal's structure and ground state.", "Nearly all the compounds of Po from which the hull is built are copies of like elements' compounds, so a missing competing phase is likelier than usual.", "Dy is calculated as trivalent, with its 4f electrons held in the core, so their moment and levels are left out. Its PAW file is pslibrary's, regenerated with an added f projector that was set by agreement with VASP."], "caution": "The crystal's structure or ground state is in some doubt; see the notes after the results.", "structure": {"cell": {"a": 4.492, "c": 24.672}, "sites": [["Dy", "3a", 0, 0, 0], ["Tl", "3b", 0, 0, 0.5], ["Po", "6c", 0, 0, 0.2601]], "relaxed_in": "r²SCAN+rVV10", "starting_structure": "a guess, made by putting other elements into another crystal's structure, with its cell estimated from like compounds, by learned potentials and a fit to DFT's volumes"}, "values": {"band_gap_eV": 0.77, "gap_type": "indirect", "valence_top_at": "zone-boundary point k = (0, 0, 1.5)", "conduction_bottom_at": "zone-boundary point k = (0, 0.5, 1)", "least_direct_gap_eV": 1.3, "least_direct_gap_at": "zone-boundary point k = (0, 0, 1.5)", "band_gap_with_spin_orbit_eV": null}, "ground_state": {"method": "r²SCAN+rVV10", "program": "our DFT code", "energy_above_hull_meV_per_atom": 0, "band_gap_eV": 0.59, "magnetic_order_without_4f_moments": "none"}, "notes_on_the_results": {"notes": ["The remaining notes are on the crystal's structure and ground state.", "A further run in VASP shows that spin–orbit coupling may open, close or invert a gap in the ground state."]}, "run_times": {"this_property": ["Our DFT code, HSE06 single point with band energies (4 atoms, 108 k-points, bands at 2 k-points): 55 s on 16 vCPUs (Intel Xeon)."]}}